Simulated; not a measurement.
{"material": "R3m InSe(0001) on Amm2 BaTiO₃(100)", "family": "junctions of semiconductors and insulators", "design": {"substrate": "BaTiO3 Amm2", "film": "InSe R3m", "fit": 1}, "method": "One abrupt interface between two stoichiometric slabs in vacuum, at 0 K, with the film strained to the substrate. Indices are on the axes of each space group's standard setting. Each crystal was relaxed beforehand in r²SCAN+rVV10 in VASP. The learned potential PET-MAD ranked its faces and endings, and with D3 chose the arrangement, and but for magnetic metals and some other magnets set the film's thinning and inner displacements and each slab's far face, which DFT holds as they are. r²SCAN+rVV10 in our DFT code (PAW, 480 eV, dipole correction) relaxed up to 6 Å on each side of the interface, and the same atoms of each slab alone, for up to three pairs of endings. The values are those of the pair with the highest work of separation less the cost of its two cuts, which is the potential's less what the bare slabs gain in DFT. Band edges are those of the unstrained bulk crystals in HSE06, plus any spin–orbit shift from r²SCAN in VASP, lined up by the atoms' potentials in each slab's middle, and followed to the interface along any field there.", "check_against_measurements": {"summary": "The valence offsets were compared with published measurements on 103 pairs, whatever face was measured, and the conduction offsets on 40, many of them derived from measured gaps. They were 0.91 and 0.93 eV off (root mean square). Half of the valence offsets were within 0.38 eV, but 19 missed by over 1 eV, and the worst by 3.9 eV. Sorted afterwards, those with a face that is said to be made neutral by a partly filled plane, or with a warning of a field, did no better than predicting no change, and those with a gap of over 6 eV were about 1.2 eV off. The work and the dipole are unchecked. About a fifth of the library was added after this comparison: most of its magnets, ordered alloys and semimetals, every crystal of over 24 atoms, and those with Pr, Nd or a noble gas.", "properties": {"valence offset": {"bar": "missed, with a mean error in a change of 0.92 eV, against a bar of 0.35 and 1.76 for predicting no change", "least_change_taken_as_resolved": "0.95 eV"}, "conduction offset": {"bar": "missed, with a mean error in a change of 0.70 eV, against a bar of 0.35 and 1.42 for predicting no change", "least_change_taken_as_resolved": "0.95 eV"}}}, "known_limit": "Our DFT code often warns that a k-mesh, which is shifted off Γ, lacks the crystal's symmetry. For 107 bulk crystals with that warning, the HSE06 gaps were within 0.1 eV of VASP's. Its effect on the slabs is untested.", "warnings": ["Nothing tests how far the two crystals would react in time, or whether this interface could be grown. Other faces, endings or oxygen contents can give very different values."], "substrate": {"formula": "BaTiO3", "space_group": "Amm2", "lattice_lengths_A": [3.972, 5.668, 5.683], "face": "(100)", "cells_in_the_ending": 1, "outer_planes_before_relaxing": "TiO₂, BaO at 2.0 Å", "on_the_relaxed_bare_face": "each element's outermost atom lies at a depth of 0.0 Å for O, 0.1 Å for Ti and 1.9 Å for Ba", "hse06_gap_eV": 3.52, "r2scan_rvv10_gap_without_spin_orbit_coupling_eV": 2.44, "spin_orbit_coupling_included": true, "bare_ionisation_energy_eV": 7.51, "bare_electron_affinity_eV": 3.99}, "film": {"formula": "InSe", "space_group": "R3m", "lattice_lengths_A": [4.022, 4.022, 25.297], "face": "(0001)", "cells_in_the_ending": 1, "outer_planes_before_relaxing": "Se, In at 1.3 Å", "on_the_relaxed_bare_face": "each element's outermost atom lies at a depth of 0.0 Å for Se and 1.3 Å for In", "note": "The lattice lengths are the unstrained crystal's, and the bare levels the strained film's.", "hse06_gap_eV": 1.12, "r2scan_rvv10_gap_without_spin_orbit_coupling_eV": 0.8, "spin_orbit_coupling_included": true, "bare_ionisation_energy_eV": 5.64, "bare_electron_affinity_eV": 4.51}, "fit": "6 cells of InSe(0001) on 5 of BaTiO₃(100), with [1-210] along [011], in 80.5 Å² and 197 atoms; the film is strained by −0.2% and −4.0% in the plane and +1.5% along its normal", "values": {"valence_offset_eV": 1.76, "conduction_offset_eV": -0.63, "work_of_separation_J_per_m2": 0.34, "shortest_distance_across_A": 3.04, "interface_dipole_eV": -0.11, "alignment": "straddling (type I), with the lower conduction edge in InSe and the higher valence edge in InSe"}, "standard_errors": {}, "definitions": {"valence_offset_eV": "The film's valence edge less the substrate's.", "conduction_offset_eV": "The film's conduction edge less the substrate's.", "work_of_separation_J_per_m2": "The energy to part the interface into two relaxed slabs, with the film still strained.", "shortest_distance_across_A": "The shortest distance between an atom of the substrate and one of the film.", "interface_dipole_eV": "How far joining raises the film's levels against the substrate's, from where a common vacuum level puts them."}, "search": ["the learned potential PET-MAD, with D3's dispersion, relaxed 32 placings of 2 pairs of endings, and has a work of separation of 0.39 J/m² for this one", "BaTiO₃ ends, before relaxing and in one cell of its face, in TiO₂, BaO at 2.0 Å", "InSe ends, before relaxing and in one cell of its face, in Se, In at 1.3 Å"], "other_endings": ["in the same DFT with BaTiO₃ ending in BaO, TiO₂ at 2.0 Å, which ranks 0.02 J/m² behind: valence offset −0.97 eV, conduction offset −3.36 eV, dipole +0.76 eV and work of separation 0.32 J/m², with a bare ionisation energy of 3.91 eV for BaTiO₃ and Se–O nearest across (its joined cell's furthest atom, of Ba, moved 0.12 Å; less sure, for a field in a slab and charge in r²SCAN's own bands)"], "bonding": "shortest distance across 3.04 Å (Se–Ti, the film's atom first); contacts within 1.17 times their covalent radii and 0.7 Å of both atoms' shortest: Se–Ti 2.5 per nm² at 3.04–3.24 Å", "structure": {"cell_A": [[4.013, 0.0, 0.0], [0.053, 20.067, 0.0], [0.0, 0.0, 57.6]], "symbols": "Ba O Ti O O Ba O Ti O O Ba O Ti O O Ba O Ti O O Ba O Ti O O Ba O Ti O O Ba O Ti O O Ba O Ti O O Ba O Ti O O Ba O Ti O O Ba O Ti O O Ba O Ti O O Ba O Ti O O Ba O Ti O O Ba O Ti O O Ba O Ti O O Ba O Ti O O Ba O Ti O O Ba O Ti O O Ba O Ti O O Ba O Ti O O Ba O Ti O O Ba O Ti O O Ba O Ti O O Ba O Ti O O Se In In Se Se In In Se Se In In Se Se In In Se Se In In Se Se In In Se Se In In Se Se In In Se Se In In Se Se In In Se Se In In Se Se In In Se Se In In Se Se In In Se Se In In Se Se In In Se Se In In Se Se In In Se", "substrate_atoms": 125, "positions_from_the_learned_potential_A": [[0.06, 20.06, 7.18], [2.07, 2.06, 7.13], [1.98, 1.97, 9.02], [2.05, 0.07, 9.04], [0.07, 2.05, 9.04], [0.01, 0.0, 11.08], [2.07, 2.06, 11.07], [1.97, 1.97, 13.04], [2.06, 0.08, 13.04], [0.09, 2.06, 13.04], [0.01, 0.01, 15.02], [2.07, 2.06, 15.02], [1.97, 1.97, 17.01], [2.06, 0.08, 17.01], [0.09, 2.06, 17.01], [0.01, 0.01, 18.99], [2.07, 2.06, 18.99], [1.95, 1.94, 20.96], [2.06, 0.09, 20.97], [0.1, 2.06, 20.96], [0.0, 0.0, 23.04], [2.07, 2.09, 22.92], [1.94, 1.98, 24.8], [2.09, 0.18, 24.93], [0.13, 2.1, 24.84], [0.02, 4.01, 7.18], [2.08, 6.08, 7.13], [1.99, 5.99, 9.02], [2.06, 4.08, 9.04], [0.08, 6.06, 9.04], [0.02, 4.02, 11.08], [2.08, 6.08, 11.07], [1.98, 5.98, 13.04], [2.07, 4.09, 13.04], [0.1, 6.07, 13.04], [0.02, 4.02, 15.02], [2.08, 6.08, 15.02], [1.98, 5.98, 17.01], [2.07, 4.09, 17.01], [0.1, 6.07, 17.01], [0.02, 4.02, 18.99], [2.08, 6.08, 18.99], [1.96, 5.97, 20.97], [2.07, 4.12, 20.97], [0.12, 6.08, 20.98], [0.01, 4.03, 23.02], [2.09, 6.08, 22.99], [1.96, 5.93, 24.9], [2.1, 4.12, 24.96], [0.17, 6.09, 24.99], [0.03, 8.02, 7.18], [2.09, 10.09, 7.13], [2.01, 10.0, 9.02], [2.07, 8.1, 9.04], [0.09, 10.07, 9.04], [0.03, 8.03, 11.08], [2.09, 10.09, 11.07], [1.99, 9.99, 13.04], [2.08, 8.11, 13.04], [0.11, 10.08, 13.04], [0.03, 8.03, 15.02], [2.09, 10.09, 15.02], [1.99, 9.99, 17.01], [2.08, 8.11, 17.01], [0.11, 10.08, 17.01], [0.03, 8.03, 18.99], [2.09, 10.09, 18.99], [1.97, 9.96, 20.96], [2.09, 8.12, 20.97], [0.13, 10.09, 20.97], [0.03, 8.01, 23.06], [2.1, 10.08, 22.94], [1.97, 9.98, 24.82], [2.12, 8.19, 24.97], [0.16, 10.14, 24.9], [0.04, 12.04, 7.18], [2.1, 14.1, 7.13], [2.02, 14.01, 9.02], [2.08, 12.11, 9.04], [0.1, 14.09, 9.04], [0.04, 12.04, 11.08], [2.1, 14.1, 11.07], [2.0, 14.01, 13.04], [2.09, 12.12, 13.04], [0.12, 14.1, 13.04], [0.04, 12.05, 15.02], [2.1, 14.1, 15.02], [2.0, 14.01, 17.01], [2.09, 12.12, 17.01], [0.12, 14.1, 17.01], [0.04, 12.05, 18.99], [2.1, 14.1, 18.99], [1.98, 14.0, 20.96], [2.1, 12.15, 20.98], [0.14, 14.11, 20.98], [0.04, 12.04, 23.01], [2.11, 14.13, 22.97], [1.99, 13.96, 24.84], [2.12, 12.16, 24.87], [0.19, 14.11, 24.97], [0.05, 16.05, 7.18], [2.11, 18.12, 7.13], [2.03, 18.03, 9.02], [2.09, 16.12, 9.04], [0.11, 18.1, 9.04], [0.05, 16.06, 11.08], [2.11, 18.12, 11.07], [2.01, 18.02, 13.04], [2.1, 16.14, 13.04], [0.13, 18.11, 13.04], [0.05, 16.06, 15.02], [2.11, 18.12, 15.02], [2.01, 18.02, 17.01], [2.1, 16.14, 17.01], [0.13, 18.11, 17.01], [0.05, 16.06, 18.99], [2.11, 18.12, 18.99], [2.0, 18.0, 20.98], [2.11, 16.16, 20.98], [0.15, 18.11, 20.98], [0.05, 16.07, 23.07], [2.12, 18.12, 22.98], [2.0, 18.01, 24.89], [2.14, 16.21, 24.99], [0.2, 18.16, 24.99], [0.34, 11.32, 50.47], [2.34, 10.24, 49.15], [2.35, 10.24, 46.36], [2.34, 7.98, 45.05], [2.35, 10.22, 41.9], [0.34, 9.13, 40.59], [0.34, 9.12, 37.8], [2.35, 10.2, 36.49], [0.34, 9.1, 33.34], [2.35, 8.02, 32.03], [0.35, 11.38, 29.26], [0.34, 9.11, 27.95], [2.35, 14.66, 50.47], [0.34, 13.58, 49.15], [0.35, 13.58, 46.36], [0.35, 11.32, 45.05], [0.35, 13.56, 41.9], [2.35, 12.48, 40.59], [2.36, 12.47, 37.8], [0.35, 13.55, 36.49], [2.35, 12.44, 33.34], [0.34, 11.37, 32.03], [2.35, 14.74, 29.27], [2.36, 12.47, 27.97], [0.35, 18.01, 50.47], [2.36, 16.93, 49.15], [2.37, 16.93, 46.36], [2.36, 14.66, 45.05], [2.36, 16.9, 41.9], [0.36, 15.82, 40.59], [0.36, 15.81, 37.8], [2.37, 16.89, 36.49], [0.35, 15.79, 33.34], [2.36, 14.71, 32.04], [0.36, 18.0, 29.25], [0.35, 15.77, 27.93], [2.32, 1.29, 50.47], [0.31, 0.21, 49.15], [0.32, 0.21, 46.36], [0.36, 18.01, 45.05], [0.31, 0.18, 41.9], [2.37, 19.17, 40.59], [2.37, 19.16, 37.8], [0.32, 0.17, 36.49], [2.37, 19.13, 33.34], [0.36, 18.05, 32.03], [2.34, 1.29, 29.24], [2.36, 19.07, 27.94], [0.32, 4.63, 50.47], [2.32, 3.55, 49.15], [2.33, 3.55, 46.36], [2.33, 1.29, 45.05], [2.33, 3.53, 41.9], [0.32, 2.45, 40.59], [0.32, 2.44, 37.8], [2.33, 3.52, 36.49], [0.32, 2.41, 33.34], [2.33, 1.32, 32.03], [0.33, 4.67, 29.21], [0.34, 2.39, 27.94], [2.33, 7.98, 50.47], [0.33, 6.9, 49.15], [0.34, 6.89, 46.36], [0.33, 4.63, 45.05], [0.33, 6.87, 41.9], [2.34, 5.79, 40.59], [2.34, 5.78, 37.8], [0.33, 6.86, 36.49], [2.34, 5.76, 33.34], [0.33, 4.68, 32.02], [2.34, 8.04, 29.25], [2.33, 5.78, 27.92]], "relaxed_positions_A": [[0.06, 20.06, 7.18], [2.07, 2.06, 7.13], [1.98, 1.97, 9.02], [2.05, 0.07, 9.04], [0.07, 2.05, 9.04], [0.01, 0.0, 11.08], [2.07, 2.06, 11.07], [1.97, 1.97, 13.04], [2.06, 0.08, 13.04], [0.09, 2.06, 13.04], [0.01, 0.01, 15.02], [2.07, 2.06, 15.02], [1.97, 1.97, 17.01], [2.06, 0.08, 17.01], [0.09, 2.06, 17.01], [0.01, 0.01, 18.99], [2.07, 2.06, 18.99], [1.95, 1.94, 20.95], [2.06, 0.09, 20.98], [0.1, 2.06, 20.96], [0.01, 0.0, 23.05], [2.08, 2.09, 22.93], [1.94, 1.98, 24.8], [2.09, 0.18, 24.93], [0.13, 2.1, 24.85], [0.02, 4.01, 7.18], [2.08, 6.08, 7.13], [1.99, 5.99, 9.02], [2.06, 4.08, 9.04], [0.08, 6.06, 9.04], [0.02, 4.02, 11.08], [2.08, 6.08, 11.07], [1.98, 5.98, 13.04], [2.07, 4.09, 13.04], [0.1, 6.07, 13.04], [0.02, 4.02, 15.02], [2.08, 6.08, 15.02], [1.98, 5.98, 17.01], [2.07, 4.09, 17.01], [0.1, 6.07, 17.01], [0.02, 4.02, 18.99], [2.08, 6.08, 18.99], [1.97, 5.97, 20.97], [2.07, 4.12, 20.97], [0.11, 6.08, 20.98], [0.02, 4.04, 23.02], [2.09, 6.08, 22.99], [1.96, 5.94, 24.89], [2.1, 4.13, 24.96], [0.17, 6.09, 24.99], [0.03, 8.02, 7.18], [2.09, 10.09, 7.13], [2.01, 10.0, 9.02], [2.07, 8.1, 9.04], [0.09, 10.07, 9.04], [0.03, 8.03, 11.08], [2.09, 10.09, 11.07], [1.99, 9.99, 13.04], [2.08, 8.11, 13.04], [0.11, 10.08, 13.04], [0.03, 8.03, 15.02], [2.09, 10.09, 15.02], [1.99, 9.99, 17.01], [2.08, 8.11, 17.01], [0.11, 10.08, 17.01], [0.03, 8.03, 18.99], [2.09, 10.09, 18.99], [1.98, 9.96, 20.95], [2.09, 8.11, 20.97], [0.12, 10.08, 20.97], [0.03, 8.02, 23.06], [2.1, 10.08, 22.95], [1.97, 9.98, 24.81], [2.12, 8.18, 24.97], [0.16, 10.14, 24.91], [0.04, 12.04, 7.18], [2.1, 14.1, 7.13], [2.02, 14.01, 9.02], [2.08, 12.11, 9.04], [0.1, 14.09, 9.04], [0.04, 12.04, 11.08], [2.1, 14.1, 11.07], [2.0, 14.01, 13.04], [2.09, 12.12, 13.04], [0.12, 14.1, 13.04], [0.04, 12.05, 15.02], [2.1, 14.1, 15.02], [2.0, 14.01, 17.01], [2.09, 12.12, 17.01], [0.12, 14.1, 17.01], [0.04, 12.05, 18.99], [2.1, 14.1, 18.99], [1.98, 14.0, 20.95], [2.09, 12.15, 20.98], [0.14, 14.11, 20.98], [0.04, 12.05, 23.01], [2.11, 14.13, 22.97], [1.99, 13.97, 24.83], [2.12, 12.16, 24.88], [0.18, 14.11, 24.97], [0.05, 16.05, 7.18], [2.11, 18.12, 7.13], [2.03, 18.03, 9.02], [2.09, 16.12, 9.04], [0.11, 18.1, 9.04], [0.05, 16.06, 11.08], [2.11, 18.12, 11.07], [2.01, 18.02, 13.04], [2.1, 16.14, 13.04], [0.13, 18.11, 13.04], [0.05, 16.06, 15.02], [2.11, 18.12, 15.02], [2.01, 18.02, 17.01], [2.1, 16.14, 17.01], [0.13, 18.11, 17.01], [0.05, 16.06, 18.99], [2.11, 18.12, 18.99], [2.0, 18.01, 20.97], [2.11, 16.15, 20.98], [0.15, 18.11, 20.99], [0.05, 16.07, 23.07], [2.12, 18.12, 22.99], [2.0, 18.01, 24.89], [2.15, 16.2, 24.99], [0.2, 18.16, 25.0], [0.34, 11.31, 50.46], [2.34, 10.23, 49.15], [2.35, 10.23, 46.36], [2.34, 7.97, 45.04], [2.35, 10.21, 41.9], [0.34, 9.13, 40.58], [0.34, 9.12, 37.8], [2.35, 10.2, 36.48], [0.34, 9.09, 33.34], [2.34, 8.02, 32.03], [0.35, 11.38, 29.25], [0.34, 9.11, 27.94], [2.35, 14.66, 50.46], [0.34, 13.58, 49.15], [0.35, 13.58, 46.36], [0.34, 11.31, 45.04], [0.35, 13.55, 41.9], [2.35, 12.47, 40.58], [2.36, 12.46, 37.8], [0.35, 13.54, 36.48], [2.35, 12.44, 33.34], [0.34, 11.36, 32.03], [2.35, 14.74, 29.26], [2.36, 12.46, 27.96], [0.35, 18.0, 50.46], [2.36, 16.92, 49.15], [2.37, 16.92, 46.36], [2.36, 14.66, 45.04], [2.36, 16.9, 41.9], [0.36, 15.81, 40.58], [0.36, 15.8, 37.8], [2.37, 16.89, 36.48], [0.35, 15.78, 33.34], [2.36, 14.7, 32.03], [0.36, 18.0, 29.24], [0.34, 15.76, 27.91], [2.32, 1.28, 50.46], [0.31, 0.2, 49.15], [0.32, 0.2, 46.36], [0.36, 18.0, 45.04], [0.31, 0.17, 41.9], [2.37, 19.16, 40.58], [2.37, 19.15, 37.8], [0.31, 0.16, 36.48], [2.37, 19.13, 33.34], [0.36, 18.04, 32.02], [2.34, 1.29, 29.24], [2.36, 19.07, 27.92], [0.32, 4.62, 50.46], [2.32, 3.54, 49.15], [2.33, 3.54, 46.36], [2.32, 1.28, 45.04], [2.33, 3.52, 41.9], [0.32, 2.44, 40.58], [0.32, 2.43, 37.8], [2.33, 3.51, 36.48], [0.32, 2.4, 33.34], [2.33, 1.31, 32.02], [0.33, 4.67, 29.21], [0.34, 2.39, 27.93], [2.33, 7.97, 50.46], [0.33, 6.89, 49.15], [0.33, 6.89, 46.36], [0.33, 4.62, 45.04], [0.33, 6.86, 41.9], [2.34, 5.78, 40.58], [2.34, 5.77, 37.8], [0.33, 6.85, 36.48], [2.33, 5.75, 33.34], [0.32, 4.67, 32.01], [2.34, 8.05, 29.25], [2.33, 5.79, 27.91]], "largest_force_eV_per_A": 0.052}, "run_times": ["structure search with the learned potential PET-MAD and D3 (197 atoms): 390 s on 16 vCPUs (AMD EPYC).", "r²SCAN+rVV10 potentials and edges of a bulk crystal in our DFT code, 2 runs (4 to 5 atoms): 8 to 17 s each on 16 vCPUs (Intel Xeon).", "HSE06 band edges of a bulk crystal in our DFT code, 2 runs (4 to 5 atoms): 13 to 19 s each on 16 vCPUs (AMD EPYC, Intel Xeon).", "r²SCAN+rVV10 relaxation of a slab in our DFT code, 5 runs (72 to 197 atoms): 60 to 2,009 s each on 16 vCPUs (AMD EPYC, Intel Xeon).", "r²SCAN+rVV10 single point of a slab in our DFT code, 2 runs (197 atoms): 421 to 463 s each on 60 vCPUs (AMD EPYC).", "r²SCAN+rVV10 single point of a slab in our DFT code, 3 runs (72 to 125 atoms): 93 to 135 s each on 16 vCPUs (AMD EPYC)."]}